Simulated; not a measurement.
{"reaction": "MoO(CH3O)2Cl2 + CH3OH → MoO(CH3O)3Cl + HCl", "what": "Protolysis in the gas: the CH3O of CH3OH takes the place of Cl on Mo, and that leaves with its H.", "about": "One reaction of two uncharged molecules in the gas. The first is a precursor for atomic layer or chemical vapour deposition, a fragment of one or the product of its earlier exchanges, and the other a co-reactant, etchant, by-product or radical that it may meet. Such reactions run where doses overlap, and are only analogues of those on a surface. The reaction was listed by rule, so the same pair may react faster in another way, and its molecules may never have been made. Each is taken as a monomer, though some, such as BH3 and many of Al's, dimerise. Formulas show which atoms are joined, and no multiple bonds.", "method": {"program": "PySCF 2.15.1, in Gaussian basis sets with density fitting. Elements beyond Kr have scalar-relativistic core potentials, and lighter ones no relativity.", "search": "The learned potential OrbMol-v2 searched each molecule's shapes, conformers and spins. It sought the path from random guesses with the bonds half made, and by drawing the free molecules together, and followed each saddle down on both sides. Isomers of one complex are taken to interconvert freely.", "structures": "The lowest few forms of each molecule and the lowest path's saddles were relaxed in ωB97X-D3(BJ), in def2-TZVP with def2-SVP on C and H. So were that path's intermediates, and the reactants' complex and the deepest one where the potential binds them by over 34 kJ/mol, in one whole spin. That functional also gave the harmonic vibrations (by finite differences), the dipoles, the Mayer bond orders and the Hirshfeld charges, whose free atoms are spherical, spin-restricted Hartree–Fock ones.", "energies": "Single points on those structures in def2-TZVPD, with no counterpoise correction. ωB97M-V is the main method, and each molecule has the spin that is lowest in it. Open shells are unrestricted, and so is a singlet saddle, pair's complex or molecule with a partly filled d shell, where ωB97X-D3(BJ) finds that lower. Those states were tested for stability only in that functional, from which the others start. The d⁰ molecules of Cr, Ru and Os were tested too, unless a doubt says otherwise, but are taken as open shells only where all four functionals prefer that by 8 kJ/mol or more, since exact exchange favours it. Other singlet molecules are restricted and untested. r²SCAN has no exact exchange, and usually puts barriers too low. Spin–orbit coupling is left out, but for the levels of free O, OH and halogen atoms, which are from separate first-order PBE0 runs in our DFT code.", "CCSD(T)": "On restricted Hartree–Fock orbitals with a frozen core, in def2-TZVPP, plus MP2's change on going to def2-QZVPP. It isn't extrapolated to a complete basis. Transition metals' outer s and p shells, and the d shells of Ga to Br and In to I, are correlated in these valence bases with no counterpoise correction, which overbinds their saddles and complexes (by up to 26 kJ/mol, or 39%, in a few tests in MP2).", "thermal_terms": "Ideal gases at 1 bar, of rigid rotors with unscaled harmonic vibrations, each in one conformer. The entropy of modes under about 100 cm⁻¹ is damped by Grimme's formula. All the methods share these terms.", "rates": "Transition-state theory from the free reactants over each saddle, with Eckart's tunnelling. That is in series with their meeting, as hard spheres 5 Å across, and with the products' parting, by detailed balance with such a meeting (or for a single product, with its falling apart at kT/h). They're forward rates, in the limit of high pressure, with any complex in a steady state. An error of 10 kJ/mol changes one eightfold at 300 °C. The shared entropies' error can be tenfold too, and isn't in the spread."}, "known_errors": ["Against measurements on small molecules, ωB97M-V missed three of our five marks. Its reaction enthalpies are off by 7 kJ/mol on average (8%) in 27 cases with no transition metal, which passed, and by 20 (24%) in 14 with one, which missed. Its 16 rates of abstraction are off threefold on average, which passed. Its 12 other rates are off twentyfold, and their changes between like cases by 106%, which missed. The worst are its only two of transition metals: Ti(NMe2)4 with NH3 is ten million times too slow, for no known reason, and Fe(CO)4 with H2, which changes spin, 20,000 times too fast. Its 20 activation energies are off by 7 kJ/mol (42%), which missed. In that order CCSD(T), which lacks that Ti case, is off by 6%, 16%, elevenfold, eightfold and 21%. Four more cases have no calculated rate. Nearly all the rates are of silanes and germanes, and none is of Mo, W, Ru, Rh or Ir, nor of an exchange between centres, a silylation, an addition to an oxo or a transfer of O.", "In 47 random cases with a rate, most of them small, a separate search from other random starts gave one over ten times higher in 1 (2%), by 300,000 times, and over ten times lower in 2.", "DFT refines only the potential's lowest saddle for a stage, unless that fails. "], "molecules": {"MoO(CH3O)2Cl2": {"spin": "singlet", "reacting_bonds": ["Mo–Cl 2.32 Å, order 0.93"], "charges_e": ["Mo +0.90"], "dipole_D": 2.8, "symmetry_number": 2}, "CH3OH": {"spin": "singlet", "reacting_bonds": ["H–O 0.96 Å, order 0.98"], "dipole_D": 1.78, "symmetry_number": 1}, "MoO(CH3O)3Cl": {"spin": "singlet", "reacting_bonds": ["Mo–O 1.86 Å, order 1.03"], "charges_e": ["Mo +0.95"], "dipole_D": 4.03, "symmetry_number": 1}, "HCl": {"spin": "singlet", "reacting_bonds": ["H–Cl 1.28 Å, order 0.99"], "dipole_D": 1.26, "symmetry_number": 1}}, "reaction_enthalpy_at_298_K_kJ_mol": {"ωB97M-V": 15.2, "PW6B95-D3(BJ)": 20.1, "PBE0-D3(BJ)": 20.9, "r²SCAN-D4": 14.1, "CCSD(T)": 16.6, "range": "6.8 kJ/mol, 39% of their mean size", "signs": "agree"}, "of_which_zero_point_kJ_mol": -10.5, "reaction_entropy_at_298_K_J_mol_K": -8.0, "ωB97M-V_reaction_free_energy_at_1_bar_kJ_mol": {"100 °C": 18.5, "200 °C": 19.8, "300 °C": 20.9, "400 °C": 22.0}, "paths": [{"whole_spin": "singlet", "tries": 208, "path": "The lowest found. A lower one may exist.", "stages": [{"saddle_between": "the reactants' complex and the products' complex, by descents on the potential, whose saddle is like this one", "imaginary_mode_cm-1": "423i", "enthalpy_over_the_free_reactants_at_298_K_kJ_mol": {"ωB97M-V": -4.1, "PW6B95-D3(BJ)": 1.2, "PBE0-D3(BJ)": -5.3, "r²SCAN-D4": -14.5, "range": "15.7 kJ/mol, of values near zero", "signs": "too near zero to tell"}, "of_which_zero_point_kJ_mol": -7.8, "entropy_at_298_K_J_mol_K": -163.8, "parting": ["Mo–Cl 3.12 Å, order 0.30", "H–O 1.33 Å, order 0.27"], "forming": ["Mo–O 2.00 Å, order 0.66", "H–Cl 1.45 Å, order 0.66"], "charge_on_the_first_reactants_atoms_e": -0.01, "structure_Å": "Mo 0.00 0.00 0.00; C -1.62 -0.85 2.45; H -1.53 -1.76 3.07; H -2.66 -0.73 2.09; H -1.33 0.03 3.03; O -0.75 -0.97 1.35; C -0.39 2.70 -1.39; H -0.17 3.27 -0.47; H -1.48 2.70 -1.56; H 0.13 3.14 -2.25; O 0.07 1.38 -1.21; Cl 0.35 1.64 1.61; Cl -3.02 0.73 -0.27; O 1.46 -0.73 -0.24; C -0.90 -1.03 -2.68; H 0.11 -1.43 -2.85; H -1.64 -1.67 -3.17; H -0.95 -0.01 -3.10; O -1.17 -1.00 -1.28; H -2.25 -0.30 -0.94"}], "lowest_complexes_found": [{"what": "the reactants' complex", "enthalpy_over_the_free_reactants_at_298_K_kJ_mol": {"ωB97M-V": -50.1, "PW6B95-D3(BJ)": -46.6, "PBE0-D3(BJ)": -41.0, "r²SCAN-D4": -44.5, "range": "9.1 kJ/mol, 20% of their mean size", "signs": "agree"}, "entropy_at_298_K_J_mol_K": -158.1, "parting": ["Mo–Cl 2.35 Å, order 0.90", "H–O 0.97 Å, order 0.95"], "forming": ["Mo–O 2.50 Å, order 0.15", "H–Cl 2.53 Å, order 0.03"], "charge_on_the_first_reactants_atoms_e": -0.12}]}], "rates": {"°C": [100, 200, 300, 400], "log10_rate_constant_cm3_per_molecule_and_s": {"ωB97M-V": [-14.5, -14.5, -14.4, -14.4], "PW6B95-D3(BJ)": [-15.2, -15.0, -14.9, -14.8], "PBE0-D3(BJ)": [-14.3, -14.3, -14.3, -14.3], "r²SCAN-D4": [-13.0, -13.3, -13.5, -13.6], "range": [2.2, 1.7, 1.4, 1.2]}, "ωB97M-V_log10_chance_per_collision": [-5.1, -5.1, -5.1, -5.1], "ωB97M-V_limited_at_300_°C_by": "a saddle", "ωB97M-V_tunnelling_factor_at_the_highest_saddle": [1.0, 1.0, 1.0, 1.0]}, "run_times": ["search over shapes, conformers and spins, with the learned potential OrbMol-v2, 4 runs (2 to 18 atoms): 10 to 61 s each on 4 vCPUs (AMD EPYC, Intel Xeon).", "ωB97X-D3(BJ) relaxations and vibrations, and single points in four functionals, in PySCF, 2 runs (14 to 18 atoms): 1,091 to 1,987 s each on 8 vCPUs (AMD EPYC, Intel Xeon).", "ωB97X-D3(BJ) relaxations and vibrations, and single points in four functionals, in PySCF, 2 runs (2 to 6 atoms): 8 to 31 s each on 4 vCPUs (AMD EPYC).", "search for a reaction's path, with the learned potential OrbMol-v2, 2 runs (20 atoms): 497 to 619 s each on 16 vCPUs (AMD EPYC, Intel Xeon).", "ωB97X-D3(BJ) saddle search and vibrations, and single points in four functionals, in PySCF (20 atoms): 1,464 s on 16 vCPUs (AMD EPYC).", "ωB97X-D3(BJ) relaxation of a complex, its vibrations, and single points in four functionals, in PySCF (20 atoms): 1,855 s on 16 vCPUs (AMD EPYC).", "CCSD(T) in a triple-zeta basis, and MP2 in that and a quadruple-zeta one, in PySCF, 2 runs (14 to 18 atoms): 2,650 to 4,470 s each on 32 vCPUs (AMD EPYC).", "CCSD(T) in a triple-zeta basis, and MP2 in that and a quadruple-zeta one, in PySCF, 2 runs (2 to 6 atoms): 4 to 21 s each on 4 vCPUs (AMD EPYC)."]}